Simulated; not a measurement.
{"property": "nucleation of a metal on a surface: a small cluster, flat against heaped", "metal": "W", "atoms": 2, "substrate": "α-cristobalite SiO₂(101) with 4.9 F per nm²", "series": ["W clusters on α-cristobalite SiO₂(101) with 4.9 F per nm², by the number of atoms", "Clusters of 2 atoms on α-cristobalite SiO₂(101) with 4.9 F per nm², by the metal", "Clusters of 2 W atoms, by the substrate"], "slab": "The slab was cut from the bulk crystal, with two sheets of tetrahedra. Its lowest layers are held at the bulk's places, and their cut bonds are capped with H. Its top was annealed with the learned potential PET-MAD-S 1.6, and r²SCAN+rVV10 then chose among several forms. Its cell has 104 atoms.", "method": "Plane-wave PAW DFT, with a dipole correction, a 2×2 k-mesh and 0.03 eV of Gaussian smearing, from which the energies are extrapolated to none. r²SCAN+rVV10 (cutoff 570 eV) chose the structures. PBEsol (510 eV) and rev-vdW-DF2 (510 eV) relaxed those again wherever they give a value, with no wider search. All are on r²SCAN+rVV10's lattice. HSE06+D3(BJ) (510 eV) gives single points on r²SCAN+rVV10's structures. In the DFT code each final energy had a search for lower electronic states with collinear spins, which doesn't try every magnetic order. There is no spin–orbit, zero-point or thermal term, and no vibrations were calculated. The free atom is in each method's lowest state, which needn't be the real atom's.", "search": "The learned potentials PET-MAD-S v1.6.0 and PET-OMat-S v1.0.0 (with D3) and a third one relaxed 350 random, grown and altered starts, and any that split or came within 4.3 Å of its periodic image was dropped. r²SCAN+rVV10 at 450 eV on a 1×1 k-mesh shifted off Γ began to relax 20 of their low structures, and went on with 9, of which 4 had the full settings. A potential also chose some of the relaxations' steps, but every structure here ends on DFT's own forces (at most 0.06 eV/Å, or 0.08 in the other relaxed methods).", "definitions": "A cluster is heaped if an atom sits on top of others, or stands over 1.2 Å above one and clearly further from the slab, so an upright one counts. Any other is called flat, and can be tilted, puckered or even three-dimensional. Either may be a saddle. One under which a bond of the slab has parted counts apart, as reacted. Reactions, alloying and defects weren't searched for. But for their difference, the energies are of the lower of flat and heaped, and a positive binding is a gain.", "known_errors": "This method missed our own marks against measurements. In r²SCAN+rVV10, dimers' binding on metals had a median error of 47% (0.09 eV; always guessing the measured median gives 34%), too strong in 6 of 14, with the right sign in 10 of 11 changes over 0.1 eV. Lone atoms' binding, nearly all on metals, had a median error of 26% (0.53 eV; always guessing the measured median gives 15%), too strong in 21 of 26, with the right sign in 48 of 62 changes over 0.1 eV. Whether the flat cluster of six is the lower gave the observed wetting in 50 of 59 pairs, and wrongly said 'wets' in 9 and 'does not wet' in 0, while guessing that metals alone are wetted gets 50. No nitride, silica or passivated face was among these. A search of twice the effort from another seed, on 25 random pairs of this sort, ended over 0.1 eV lower for 8 of 129 structures and as much higher for 1 (by at most 1.2 eV, or 11% of that one's binding against free atoms). It found 6 forms that the first hadn't, and missed 3. With a denser mesh (and a metal one layer thicker) or a wider sheet, the binding per atom of 12 clusters of four against free atoms moved by at most 0.09 eV (2%). Heaped less flat moved by at most 0.11 eV (10% of its mean size), but for one case whose new search missed the lowest heap, by 2.0 eV.", "doubts": ["Some of these results are doubtful; see the notes after them."], "note": "Its flat form's atoms differ in height by 1.1 Å, so that form isn't a level layer.", "energies_eV": {"heaped less flat, for the whole cluster (positive if flat is lower)": {"r²SCAN+rVV10": 0.75, "rev-vdW-DF2": 0.79, "HSE06+D3(BJ)": 0.49}, "binding per atom, against lone adatoms": {"r²SCAN+rVV10": 2.16, "PBEsol": 3.18, "rev-vdW-DF2": 2.89, "HSE06+D3(BJ)": 1.84}, "binding of the last atom, against a lone adatom": {"r²SCAN+rVV10": 4.32, "PBEsol": 6.36, "rev-vdW-DF2": 5.77, "HSE06+D3(BJ)": 3.67}, "energy per atom over the bulk metal": {"r²SCAN+rVV10": 5.94, "PBEsol": 5.89, "rev-vdW-DF2": 5.62}, "binding per atom, against free atoms": {"r²SCAN+rVV10": 2.41, "PBEsol": 3.26, "rev-vdW-DF2": 3.11, "HSE06+D3(BJ)": 2.18}}, "agreement_on_the_sign": {"heaped less flat, for the whole cluster (positive if flat is lower)": "all 3 methods agree", "binding per atom, against lone adatoms": "all 4 methods agree"}, "changes_of_form": ["In PBEsol the heaped cluster became flat."], "reacted_over_the_lowest_intact_in_r²SCAN+rVV10_eV": -0.76, "structures_in_r²SCAN+rVV10": {"surface_cell_ang": [[12.86, 0.0], [-2.05, 12.69]], "flat": {"shape": "a line", "raised_atoms": 0, "distances_between_neighbours_ang": [2.11], "each_atom's_nearest_in_the_slab_ang": ["O 2.30, F 2.40, Si 2.43", "F 2.13"], "heights_over_the_clean_slab's_highest_atom_but_H_ang": [-0.1, 0.97], "largest_move_of_a_slab_atom_but_H_ang": 1.23, "bader_charge_e": 0.7, "atoms'_Hirshfeld_moments_muB": [-0.9, 0.9], "moment_of_the_cell_muB": 0.0, "highest_filled_and_lowest_empty_level_on_the_mesh_from_the_vacuum_eV": [-4.7, -3.06], "binding_within_the_cluster_lifted_off_and_frozen_eV": 3.79, "binding_of_that_frozen_cluster_to_the_slab_eV": 1.04, "distance_to_its_periodic_image_ang": 11.2, "atoms_from_its_middle_ang": ["W 0.85 -0.33 -0.53", "W -0.85 0.33 0.53"], "nearest_slab_atoms_ang": ["F -1.68 1.54 -1.01", "O 0.00 -1.23 -2.48", "F 2.74 1.15 -0.51", "Si -0.91 0.26 -2.10", "F 2.75 -2.43 -0.93", "Si 2.92 1.86 -1.96"]}, "heaped": {"shape": "a line", "raised_atoms": 1, "distances_between_neighbours_ang": [2.1], "each_atom's_nearest_in_the_slab_ang": ["F 4.24", "O 3.10, F 3.23, O 3.51"], "heights_over_the_clean_slab's_highest_atom_but_H_ang": [2.86, 0.96], "largest_move_of_a_slab_atom_but_H_ang": 0.05, "bader_charge_e": 0.09, "atoms'_Hirshfeld_moments_muB": [2.7, -2.5], "moment_of_the_cell_muB": 0.0, "highest_filled_and_lowest_empty_level_on_the_mesh_from_the_vacuum_eV": [-4.07, -2.71], "binding_within_the_cluster_lifted_off_and_frozen_eV": 3.79, "binding_of_that_frozen_cluster_to_the_slab_eV": 0.29, "distance_to_its_periodic_image_ang": 12.3, "atoms_from_its_middle_ang": ["W -0.30 0.33 0.95", "W 0.30 -0.33 -0.95"], "nearest_slab_atoms_ang": ["O -1.54 0.49 -3.31", "F 2.46 1.59 -2.39", "O 0.90 0.65 -4.27"]}, "reacted": {"shape": "a line", "distances_between_neighbours_ang": [2.19], "each_atom's_nearest_in_the_slab_ang": ["Si 2.45, F 2.53", "F 1.90"], "heights_over_the_clean_slab's_highest_atom_but_H_ang": [0.07, 1.23], "slab_bonds_parted": {"F–Si": 1}, "largest_move_of_a_slab_atom_but_H_ang": 2.61, "bader_charge_e": 0.94, "atoms'_Hirshfeld_moments_muB": [1.7, -1.8], "moment_of_the_cell_muB": 0.0, "highest_filled_and_lowest_empty_level_on_the_mesh_from_the_vacuum_eV": [-5.08, -3.5], "distance_to_its_periodic_image_ang": 11.6, "atoms_from_its_middle_ang": ["W 0.49 0.79 -0.58", "W -0.49 -0.79 0.58"], "nearest_slab_atoms_ang": ["F -0.71 -2.36 -0.45", "Si 0.59 -0.73 -2.50", "F 0.57 3.32 -0.72", "O 0.86 2.77 -3.20", "O 1.28 0.18 -3.74", "O 3.11 1.72 -2.49"]}}, "states_in_HSE06+D3(BJ)": {"flat": {"moment_of_the_cell_muB": 0.0, "highest_filled_and_lowest_empty_level_on_the_mesh_from_the_vacuum_eV": [-4.96, -2.79]}, "heaped": {"moment_of_the_cell_muB": 0.0, "highest_filled_and_lowest_empty_level_on_the_mesh_from_the_vacuum_eV": [-4.58, -2.57]}, "clean slab": {"band_edges_from_the_vacuum_on_a_2x2_mesh_through_Gamma_eV": [-10.29, -2.06]}, "D3's_part_of_heaped_less_flat_which_can_jump_with_coordination_eV": 0.32}, "lone_adatom": {"binding_against_the_free_atom_eV": {"r²SCAN+rVV10": 0.26, "PBEsol": 0.08, "rev-vdW-DF2": 0.22, "HSE06+D3(BJ)": 0.35}, "in_r²SCAN+rVV10": {"each_atom's_nearest_in_the_slab_ang": ["F 3.50"], "heights_over_the_clean_slab's_highest_atom_but_H_ang": [1.15], "largest_move_of_a_slab_atom_but_H_ang": 0.03, "bader_charge_e": 0.09, "atoms'_Hirshfeld_moments_muB": [5.7], "moment_of_the_cell_muB": 6.0, "highest_filled_and_lowest_empty_level_on_the_mesh_from_the_vacuum_eV": [-4.51, -2.5]}}, "free_atom's_unpaired_electrons": {"r²SCAN+rVV10": 6.0, "PBEsol": 6.0, "rev-vdW-DF2": 6.0, "HSE06+D3(BJ)": 6.0}, "bulk_metal_cohesive_energy_eV": {"r²SCAN+rVV10": 8.35, "PBEsol": 9.14, "rev-vdW-DF2": 8.73}, "clean_slab_in_r²SCAN+rVV10": {"band_edges_from_the_vacuum_on_a_2x2_mesh_through_Gamma_eV": [-9.39, -2.32]}, "notes_on_the_results": {"doubts": ["With 1 and 2 W a reacted structure lies lower in r²SCAN+rVV10, so the intact ones that the energies use are only metastable."]}, "run_times": ["relaxations with a learned potential, and not DFT, 6 runs (105 to 106 atoms): 1 to 18 s each on one shared H100.", "search for a cluster's structures on the learned potential PET-MAD-S v1.6.0, 2 runs (105 to 106 atoms): 371 to 726 s each on 8 vCPUs (AMD EPYC, Intel Xeon).", "search for a cluster's structures on the learned potential PET-OMat-S v1.0.0, 2 runs (105 to 106 atoms): 339 to 578 s each on 8 vCPUs (AMD EPYC, Intel Xeon).", "r²SCAN+rVV10 points of a first look at a cluster, in the DFT code, 15 runs (105 to 106 atoms): 119 to 1,640 s each on 8 vCPUs (AMD EPYC, Intel Xeon).", "r²SCAN+rVV10 points of a first look at a cluster (first steps chosen on PET-MAD-S v1.6.0, corrected to them), in the DFT code, 6 runs (105 to 106 atoms): 192 to 958 s each on 8 vCPUs (AMD EPYC, Intel Xeon).", "r²SCAN+rVV10 points of a first look at a cluster (first steps chosen on PET-OMat-S v1.0.0, corrected to them), in the DFT code, 10 runs (105 to 106 atoms): 156 to 1,623 s each on 8 vCPUs (AMD EPYC, Intel Xeon).", "r²SCAN+rVV10 points that relax a cluster, in the DFT code, 10 runs (105 to 106 atoms): 117 to 4,638 s each on 8 vCPUs (AMD EPYC, Intel Xeon).", "r²SCAN+rVV10 points that relax a cluster (first steps chosen on PET-MAD-S v1.6.0, corrected to them), in the DFT code, 2 runs (106 atoms): 138 to 549 s each on 8 vCPUs (AMD EPYC).", "r²SCAN+rVV10 points that relax a cluster, with the search for lower states, in the DFT code, 6 runs (105 to 106 atoms): 241 to 1,290 s each on 16 vCPUs (AMD EPYC, AMD EPYC 9755, Intel Xeon, Intel Xeon Platinum 8488C).", "r²SCAN+rVV10 points that relax a cluster, with the search for lower states (first steps chosen on PET-MAD-S v1.6.0, corrected to them), in the DFT code (106 atoms): 1,671 s on 16 vCPUs (AMD EPYC 9755).", "PBEsol points that relax a cluster, with the search for lower states, in the DFT code, 5 runs (105 to 106 atoms): 241 to 895 s each on 16 vCPUs (AMD EPYC, AMD EPYC 9755, Intel Xeon).", "rev-vdW-DF2 points that relax a cluster, with the search for lower states, in the DFT code, 3 runs (105 to 106 atoms): 162 to 526 s each on 16 vCPUs (AMD EPYC, Intel Xeon, Intel Xeon 6975P-C).", "HSE06+D3(BJ) single point of a cluster on its slab, with the search for lower states, in the DFT code, 3 runs (105 to 106 atoms): 1,860 to 3,762 s each on 32 vCPUs (AMD EPYC, Intel Xeon).", "r²SCAN+rVV10 single points of a cluster lifted off its slab, with the search for lower states, in the DFT code, 2 runs (2 atoms): 286 to 288 s each on 8 vCPUs (AMD EPYC 9755, Intel Xeon).", "r²SCAN+rVV10 relaxation of a clean slab (104 atoms): 128 s on 16 vCPUs (AMD EPYC).", "test of whether clusters break a slab's bonds, on the learned potential PET-MAD-S v1.6.0 (108 atoms): 577 s on 4 vCPUs (AMD EPYC).", "test of whether clusters break a slab's bonds, on the learned potential PET-OMat-S v1.0.0 (108 atoms): 430 s on 4 vCPUs (AMD EPYC).", "drawing of a cluster's random starts, 14 runs (105 to 110 atoms): 2 to 5 s each on 4 vCPUs (AMD EPYC, Intel Xeon).", "r²SCAN+rVV10 points that relax a cluster (first steps chosen on PET-OMat-S v1.0.0, corrected to them), in the DFT code, 2 runs (105 atoms): 433 to 1,115 s each on 8 vCPUs (AMD EPYC, Intel Xeon).", "PBEsol relaxation of a clean slab, 2 runs (104 atoms): 28 to 77 s each on 16 vCPUs (AMD EPYC).", "rev-vdW-DF2 relaxation of a clean slab, 2 runs (104 atoms): 52 to 108 s each on 16 vCPUs (AMD EPYC).", "r²SCAN+rVV10 single point of a clean slab, with the search for lower states, in the DFT code (104 atoms): 101 s on 16 vCPUs (AMD EPYC).", "r²SCAN+rVV10 states of a free atom in the DFT code (1 atoms): 43 s on 8 vCPUs (AMD EPYC).", "r²SCAN+rVV10 relaxation of a bulk metal in the DFT code (1 atoms): 11 s on 8 vCPUs (AMD EPYC).", "r²SCAN+rVV10 single point of a clean slab, for its band edges, in the DFT code (104 atoms): 9 s on one H200.", "PBEsol single point of a clean slab, with the search for lower states, in the DFT code (104 atoms): 59 s on 16 vCPUs (AMD EPYC).", "PBEsol states of a free atom in the DFT code (1 atoms): 14 s on 8 vCPUs (AMD EPYC).", "PBEsol relaxation of a bulk metal in the DFT code (1 atoms): 8 s on 8 vCPUs (AMD EPYC).", "rev-vdW-DF2 single point of a clean slab, with the search for lower states, in the DFT code (104 atoms): 75 s on 16 vCPUs (AMD EPYC).", "rev-vdW-DF2 states of a free atom in the DFT code (1 atoms): 27 s on 8 vCPUs (AMD EPYC).", "rev-vdW-DF2 relaxation of a bulk metal in the DFT code (1 atoms): 9 s on 8 vCPUs (AMD EPYC).", "HSE06+D3(BJ) single point of a clean slab, with the search for lower states, in the DFT code (104 atoms): 43 s on one H200.", "HSE06+D3(BJ) states of a free atom in the DFT code (1 atoms): 36 s on 8 vCPUs (AMD EPYC).", "HSE06+D3(BJ) single point of a clean slab, for its band edges, in the DFT code (104 atoms): 10 s on one H100."]}